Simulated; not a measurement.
{"formula": "LaPt2P2", "space_group": "I4/mmm", "property": "plasma frequency and Fermi velocity", "method": {"name": "r²SCAN", "program": "The DFT code and BoltzTraP2 26.3.1", "known_error": "In our tests on 28 metals, its plasma frequencies missed the measured ones by 13% in the median and were mostly too high, most of all in the magnets Fe and FeSn, at 1.7 and 2.6 times the measured."}, "notes": ["BoltzTraP2 interpolated the bands from 712 irreducible k-points. The sums over the Fermi surface are at 300 K, without spin–orbit coupling. The plasma frequency is Drude's, unscreened. All electrons are taken to have one mean free path λ, which isn't calculated. Correlations that make electrons heavier are left out."], "caution": "The crystal's structure or ground state is in some doubt; see the notes after the results.", "structure": {"cell": {"a": 4.324, "c": 19.27}, "sites": [["La", "4e", 0, 0, 0.1256], ["Pt", "4c", 0, 0.5, 0], ["Pt", "4e", 0, 0, 0.3049], ["P", "4d", 0, 0.5, 0.25], ["P", "4e", 0, 0, 0.4302]], "relaxed_in": "r²SCAN", "starting_structure": "a guess, made by putting other elements into another crystal's structure, and relaxing or resizing it with learned potentials"}, "values": {"plasma_frequency_eV": 3.02, "rms_fermi_velocity_1e5_m_per_s": 6.22, "resistivity_times_mean_free_path_1e-16_ohm_m2": 35.0, "lowest_plasma_frequency_eV": 2.2, "highest_plasma_frequency_eV": 3.36, "resistivity_times_mean_free_path_along_best_axis_1e-16_ohm_m2": 29.2, "resistivity_times_mean_free_path_along_worst_axis_1e-16_ohm_m2": 58.5}, "ground_state": {"method": "r²SCAN", "program": "dft", "energy_above_hull_meV_per_atom": 83, "magnetic_order": "none"}, "notes_on_the_results": {"notes": ["The plasma frequency is 3.36 eV in the ab plane and 2.20 along c, with a root mean square of 3.02. On their own k-mesh, these sums have 0.16 states per eV and atom at the Fermi level.", "The resistivity times λ is 29.2 × 10⁻¹⁶ Ω m² in the ab plane and 58.5 along c, with a harmonic mean of 35.0.", "The remaining notes are on the crystal's structure and ground state.", "Learned potentials relaxed some other structures of this formula and put them higher, and DFT didn't calculate them, so one may still be lower."]}, "run_times": {"this_property": ["r²SCAN single point with band energies (10 atoms, 243 k-points, bands at 60 k-points): 15 s on 4 vCPUs (AMD EPYC).", "r²SCAN single point with band energies, 6 runs (10 atoms, 243 k-points): from 10 s (bands at 108 k-points) to 18 s (bands at 712 k-points) on 16 vCPUs (AMD EPYC), summing to 80 s.", "BoltzTraP2, band interpolation and Boltzmann transport, 4 runs (10 atoms, 5 bands): from 5 s (108 irreducible k-points) to 11 s (712 irreducible k-points) on 4 vCPUs (AMD EPYC), summing to 29 s.", "Together these used 24 vCPU-minutes."]}}